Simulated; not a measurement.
{"formula": "Sr2RhH7", "space_group": "C2/c", "property": "effective masses", "method": {"name": "r²SCAN without spin–orbit coupling or phonons, as the bare bands' conductivity masses, averaged over each edge's carriers at 300 K", "program": "The DFT code and BoltzTraP2 26.3.1"}, "notes": ["A carrier's mass is the harmonic mean over directions.", "The distance to the next band is the least at one k-point, among the states within 0.1 eV of the edge.", "The remaining notes are on the crystal's structure and ground state.", "The gap in r²SCAN is typically 20 to 30% too narrow, by our tests."], "caution": "Some of these results are doubtful; see the notes after them.", "structure": {"cell": {"a": 13.575, "b": 9.613, "c": 8.082, "beta": 114.06}, "sites": [["Sr", "8f", 0.0948, 0.1679, 0.0258], ["Sr", "8f", 0.1426, 0.4277, 0.4736], ["Rh", "8f", 0.17, 0.1463, 0.6978], ["H", "8f", 0.0527, 0.4001, 0.1271], ["H", "8f", 0.0799, 0.0433, 0.7216], ["H", "8f", 0.0999, 0.1484, 0.4743], ["H", "8f", 0.1018, 0.2849, 0.7227], ["H", "8f", 0.237, 0.0087, 0.6827], ["H", "8f", 0.2371, 0.2541, 0.3255], ["H", "8f", 0.2439, 0.1442, 0.9172]], "relaxed_in": "r²SCAN", "starting_structure": "a guess, made by putting other elements into another crystal's structure, and relaxing or resizing it with learned potentials"}, "values": {"electron_mass_mₑ": 1.6, "electron_masses_by_direction_mₑ": {"at 4° from c": 0.92, "at 4° from the normal to the bc plane": 1.8, "along b": 3.5}, "electron_density_of_states_mass_mₑ": 1.9, "effective_density_of_conduction_states_at_300_K_per_cm3": 6.4e+19, "conduction_bottom_at": "Γ", "distance_to_the_next_conduction_band_eV": 0.22, "hole_mass_mₑ": 3.5, "hole_masses_by_direction_mₑ": {"at 5° from [10−1]": 1.8, "at 26° from [101]": 4.0, "along b": 17}, "hole_density_of_states_mass_mₑ": 4.1, "effective_density_of_valence_states_at_300_K_per_cm3": 2.1e+20, "valence_top_at": "Γ", "distance_to_the_next_valence_band_eV": 0.18}, "ground_state": {"method": "r²SCAN", "program": "dft", "energy_above_hull_meV_per_atom": 0, "magnetic_order": "none"}, "notes_on_the_results": {"on_the_method": {"known_error": "We have no test on bands as narrow as its holes', whose masses depend strongly on the functional, and whose real carriers often hop as small polarons."}}, "run_times": {"this_property": ["r²SCAN single point with band energies, 6 runs (40 atoms, 24 k-points): from 17 s (bands at 39 k-points) to 55 s (bands at 271 k-points) on 16 vCPUs (Intel Xeon), summing to 3.5 min.", "BoltzTraP2, band interpolation and Boltzmann transport (40 atoms, 5 bands, 600 irreducible k-points): 26 s on 4 vCPUs (AMD EPYC).", "Together these used 58 vCPU-minutes."]}}